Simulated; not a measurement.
{"series": "Ordered monolayers: R–C≡CH → RCC* + ½ H₂; bare Ir(111); 3.93 molecules per nm²", "what_changes": "the tail", "about": "These values are gathered from the members' own records, and the series may have further members that aren't given here. A pair of members is compared in the methods that have both. The methods disagree on it if two put it in opposite orders, each by more than any stated margin, and it's otherwise too close to tell if one is within that margin. Signs are counted likewise. A percentage is null where the mean size is within the margin. Agreement between methods doesn't show that they're right.", "quantities": [{"quantity": "the energy of the equation, per molecule, in eV", "methods_and_checks": ["Plane-wave PAW DFT in VASP 6.6.1, at 0 K with no vibrations. rev-vdW-DF2 relaxed the structures, and r²SCAN+rVV10, optB88-vdW and BEEF-vdW are single points on those. These calculations missed our marks against measured monolayers, as their changes of work function are off by 69 to 87%, mostly too negative, and their energies are unchecked. A second, harder search of 55 random layers found a packing over 0.1 eV lower for 3 of them, by up to 0.3 eV (16%). It moved their changes of work function, which depend strongly on the packing, by about 0.14 eV (12%) on average, and by up to 1.6 eV."], "members": [{"member": "R = butyl", "rev-vdW-DF2": -1.94, "r²SCAN+rVV10": -2.21, "optB88-vdW": -1.86, "BEEF-vdW": -1.43}, {"member": "R = phenyl", "rev-vdW-DF2": -2.06, "r²SCAN+rVV10": -2.35, "optB88-vdW": -2.01, "BEEF-vdW": -1.56}, {"member": "R = octyl", "rev-vdW-DF2": -2.3, "r²SCAN+rVV10": -2.59, "optB88-vdW": -2.36, "BEEF-vdW": -1.72}, {"member": "R = octadecyl", "rev-vdW-DF2": -3.21, "r²SCAN+rVV10": -3.5, "optB88-vdW": -3.63, "BEEF-vdW": -2.45}], "agreement": {"margin": 0.1, "all methods": {"on_each_member's_sign": {"agree": 4, "disagree": 0}, "on_each_pair's_order": {"agree": 6, "disagree": 0}}, "r²SCAN+rVV10 against rev-vdW-DF2": {"on_each_member's_sign": {"agree": 4, "disagree": 0}, "on_each_pair's_order": {"agree": 6, "disagree": 0}, "mean_difference": -0.285, "mean_absolute_difference_as_percent_of_the_mean_size": 12.0, "mean_absolute_difference_in_changes_between_members_as_percent_of_their_mean_size": 1.5}, "optB88-vdW against rev-vdW-DF2": {"on_each_member's_sign": {"agree": 4, "disagree": 0}, "on_each_pair's_order": {"agree": 6, "disagree": 0}, "mean_difference": -0.0875, "mean_absolute_difference_as_percent_of_the_mean_size": 6.4, "mean_absolute_difference_in_changes_between_members_as_percent_of_their_mean_size": 39.8}, "BEEF-vdW against rev-vdW-DF2": {"on_each_member's_sign": {"agree": 4, "disagree": 0}, "on_each_pair's_order": {"agree": 6, "disagree": 0}, "mean_difference": 0.587, "mean_absolute_difference_as_percent_of_the_mean_size": 24.7, "mean_absolute_difference_in_changes_between_members_as_percent_of_their_mean_size": 21.0}}}, {"quantity": "the change of work function, in eV", "methods_and_checks": ["Plane-wave PAW DFT in VASP 6.6.1, at 0 K with no vibrations. rev-vdW-DF2 relaxed the structures, and r²SCAN+rVV10, optB88-vdW and BEEF-vdW are single points on those. These calculations missed our marks against measured monolayers, as their changes of work function are off by 69 to 87%, mostly too negative, and their energies are unchecked. A second, harder search of 55 random layers found a packing over 0.1 eV lower for 3 of them, by up to 0.3 eV (16%). It moved their changes of work function, which depend strongly on the packing, by about 0.14 eV (12%) on average, and by up to 1.6 eV."], "members": [{"member": "R = butyl", "rev-vdW-DF2": -1.89, "r²SCAN+rVV10": -1.89, "optB88-vdW": -1.85, "BEEF-vdW": -1.75}, {"member": "R = phenyl", "rev-vdW-DF2": -2.32, "r²SCAN+rVV10": -2.37, "optB88-vdW": -2.27, "BEEF-vdW": -2.16}, {"member": "R = octyl", "rev-vdW-DF2": -1.88, "r²SCAN+rVV10": -1.88, "optB88-vdW": -1.84, "BEEF-vdW": -1.74}, {"member": "R = octadecyl", "rev-vdW-DF2": -1.87, "r²SCAN+rVV10": -1.88, "optB88-vdW": -1.83, "BEEF-vdW": -1.74}], "agreement": {"margin": 0.3, "all methods": {"on_each_member's_sign": {"agree": 4, "disagree": 0}, "on_each_pair's_order": {"agree": 3, "disagree": 0, "too_close_to_tell": 3}}, "r²SCAN+rVV10 against rev-vdW-DF2": {"on_each_member's_sign": {"agree": 4, "disagree": 0}, "on_each_pair's_order": {"agree": 3, "disagree": 0, "too_close_to_tell": 3}, "mean_difference": -0.015, "mean_absolute_difference_as_percent_of_the_mean_size": 0.8, "mean_absolute_difference_in_changes_between_members_as_percent_of_their_mean_size": null}, "optB88-vdW against rev-vdW-DF2": {"on_each_member's_sign": {"agree": 4, "disagree": 0}, "on_each_pair's_order": {"agree": 3, "disagree": 0, "too_close_to_tell": 3}, "mean_difference": 0.0425, "mean_absolute_difference_as_percent_of_the_mean_size": 2.1, "mean_absolute_difference_in_changes_between_members_as_percent_of_their_mean_size": null}, "BEEF-vdW against rev-vdW-DF2": {"on_each_member's_sign": {"agree": 4, "disagree": 0}, "on_each_pair's_order": {"agree": 3, "disagree": 0, "too_close_to_tell": 3}, "mean_difference": 0.142, "mean_absolute_difference_as_percent_of_the_mean_size": 7.2, "mean_absolute_difference_in_changes_between_members_as_percent_of_their_mean_size": null}}}]}